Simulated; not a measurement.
{"formula": "SrGe5", "space_group": "Imma", "property": "plasma frequency and Fermi velocity", "method": {"name": "r²SCAN", "program": "The DFT code and BoltzTraP2 26.3.1", "known_error": "In our tests on 28 metals, its plasma frequencies missed the measured ones by 13% in the median and were mostly too high, most of all in the magnets Fe and FeSn, at 1.7 and 2.6 times the measured."}, "notes": ["BoltzTraP2 interpolated the bands from 903 irreducible k-points. The sums over the Fermi surface are at 300 K, without spin–orbit coupling. The plasma frequency is Drude's, unscreened. All electrons are taken to have one mean free path λ, which isn't calculated. Correlations that make electrons heavier are left out."], "structure": {"cell": {"a": 4.892, "b": 8.39, "c": 13.078}, "sites": [["Sr", "4e", 0, 0.25, 0.0376], ["Ge", "4e", 0, 0.25, 0.2907], ["Ge", "8h", 0, 0.0219, 0.6178], ["Ge", "8h", 0, 0.0971, 0.8129]], "relaxed_in": "r²SCAN", "starting_structure": "a guess, made by putting other elements into another crystal's structure, and relaxing or resizing it with learned potentials"}, "values": {"plasma_frequency_eV": 5.15, "rms_fermi_velocity_1e5_m_per_s": 9.67, "resistivity_times_mean_free_path_1e-16_ohm_m2": 19.2, "lowest_plasma_frequency_eV": 2.17, "highest_plasma_frequency_eV": 7.83, "resistivity_times_mean_free_path_along_best_axis_1e-16_ohm_m2": 8.74, "resistivity_times_mean_free_path_along_worst_axis_1e-16_ohm_m2": 77.6}, "ground_state": {"method": "r²SCAN", "program": "dft", "energy_above_hull_meV_per_atom": 163, "magnetic_order": "none"}, "notes_on_the_results": {"notes": ["The plasma frequency is 7.83 eV along a, 3.68 along c and 2.17 along b, with a root mean square of 5.15. On their own k-mesh, these sums have 0.24 states per eV and atom at the Fermi level.", "The resistivity times λ is 8.74 × 10⁻¹⁶ Ω m² along a, 34.7 along c and 77.6 along b, with a harmonic mean of 19.2."]}, "run_times": {"this_property": ["r²SCAN single point with band energies, 7 runs (12 atoms, 192 k-points): from 13 s (bands at 144 k-points) to 50 s (bands at 903 k-points) on 16 vCPUs, summing to 2.5 min.", "BoltzTraP2, band interpolation and Boltzmann transport, 4 runs (12 atoms, 5 bands): from 6 s (58 irreducible k-points) to 13 s (903 irreducible k-points) on 4 vCPUs (AMD EPYC), summing to 36 s.", "Together these used 42 vCPU-minutes."]}}